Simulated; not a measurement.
{"material": "F-43m ZnSe(110) on I4/mmm La₂O₂Te(101)", "family": "junctions of semiconductors and insulators", "design": {"substrate": "La2O2Te", "film": "ZnSe", "fit": 1}, "method": "One abrupt interface between two stoichiometric slabs in vacuum, at 0 K, with the film strained to the substrate. Indices are on the axes of each space group's standard setting. Each crystal was relaxed beforehand in r²SCAN+rVV10 in VASP. The learned potential PET-MAD ranked its faces and endings, and with D3 chose the arrangement, and but for magnetic metals and some other magnets set the film's thinning and inner displacements and each slab's far face, which DFT holds as they are. r²SCAN+rVV10 in our DFT code (PAW, 480 eV, dipole correction) relaxed up to 6 Å on each side of the interface, and the same atoms of each slab alone, for up to three pairs of endings. The values are those of the pair with the highest work of separation less the cost of its two cuts, which is the potential's less what the bare slabs gain in DFT. Band edges are those of the unstrained bulk crystals in HSE06, plus any spin–orbit shift from r²SCAN in VASP, lined up by the atoms' potentials in each slab's middle, and followed to the interface along any field there.", "check_against_measurements": {"summary": "The valence offsets were compared with published measurements on 103 pairs, whatever face was measured, and the conduction offsets on 40, many of them derived from measured gaps. They were 0.91 and 0.93 eV off (root mean square). Half of the valence offsets were within 0.38 eV, but 19 missed by over 1 eV, and the worst by 3.9 eV. Sorted afterwards, those with a face that is said to be made neutral by a partly filled plane, or with a warning of a field, did no better than predicting no change, and those with a gap of over 6 eV were about 1.2 eV off. The work and the dipole are unchecked. About a fifth of the library was added after this comparison: most of its magnets, ordered alloys and semimetals, every crystal of over 24 atoms, and those with Pr, Nd or a noble gas.", "properties": {"valence offset": {"bar": "missed, with a mean error in a change of 0.92 eV, against a bar of 0.35 and 1.76 for predicting no change", "least_change_taken_as_resolved": "0.95 eV"}, "conduction offset": {"bar": "missed, with a mean error in a change of 0.70 eV, against a bar of 0.35 and 1.42 for predicting no change", "least_change_taken_as_resolved": "0.95 eV"}}}, "known_limit": "Our DFT code often warns that a k-mesh, which is shifted off Γ, lacks the crystal's symmetry. For 107 bulk crystals with that warning, the HSE06 gaps were within 0.1 eV of VASP's. Its effect on the slabs is untested.", "warnings": ["Nothing tests how far the two crystals would react in time, or whether this interface could be grown. Other faces, endings or oxygen contents can give very different values."], "caution": "Some of these results are doubtful; see the notes after them.", "substrate": {"formula": "La2O2Te", "space_group": "I4/mmm", "lattice_lengths_A": [4.113, 4.113, 13.07], "face": "(101)", "cells_in_the_ending": 1, "outer_planes_before_relaxing": "La, O at 0.4 Å, Te at 1.3 Å, O at 2.3 Å", "on_the_relaxed_bare_face": "each element's outermost atom lies at a depth of 0.0 Å for La, 0.1 Å for O and 1.1 Å for Te", "hse06_gap_eV": 2.62, "r2scan_rvv10_gap_without_spin_orbit_coupling_eV": 2.46, "spin_orbit_coupling_included": true, "bare_ionisation_energy_eV": 2.98, "bare_electron_affinity_eV": 0.37}, "film": {"formula": "ZnSe", "space_group": "F-43m", "lattice_lengths_A": [5.645, 5.645, 5.645], "face": "(110)", "cells_in_the_ending": 1, "outer_planes_before_relaxing": "ZnSe, ZnSe at 2.0 Å", "on_the_relaxed_bare_face": "each element's outermost atom lies at a depth of 0.0 Å for Se and 0.6 Å for Zn", "note": "The lattice lengths are the unstrained crystal's, and the bare levels the strained film's.", "hse06_gap_eV": 2.34, "r2scan_rvv10_gap_without_spin_orbit_coupling_eV": 1.87, "spin_orbit_coupling_included": true, "bare_ionisation_energy_eV": 6.16, "bare_electron_affinity_eV": 3.82}, "fit": "5 cells of ZnSe(110) on 4 of La₂O₂Te(101), with [1-12] along [1-1-1], in 112.7 Å² and 200 atoms; the film is strained by +3.5% and −3.3% in the plane and −0.1% along its normal", "values": {"valence_offset_eV": -2.32, "conduction_offset_eV": -2.6, "work_of_separation_J_per_m2": 0.32, "shortest_distance_across_A": 3.14, "interface_dipole_eV": 0.85, "alignment": "staggered (type II), with the lower conduction edge in ZnSe and the higher valence edge in La₂O₂Te"}, "standard_errors": {"valence_offset_eV": 0.2, "conduction_offset_eV": 0.2, "interface_dipole_eV": 0.2}, "definitions": {"valence_offset_eV": "The film's valence edge less the substrate's.", "conduction_offset_eV": "The film's conduction edge less the substrate's.", "work_of_separation_J_per_m2": "The energy to part the interface into two relaxed slabs, with the film still strained.", "shortest_distance_across_A": "The shortest distance between an atom of the substrate and one of the film.", "interface_dipole_eV": "How far joining raises the film's levels against the substrate's, from where a common vacuum level puts them.", "standard_errors": "Rough allowances for tied endings, a field in a slab, charge in r²SCAN's bands or a semimetal's gap on the k-mesh. They aren't statistical, and leave out the method's own error."}, "search": ["the learned potential PET-MAD, with D3's dispersion, relaxed 32 placings, and has a work of separation of 0.44 J/m² for this one", "La₂O₂Te ends, before relaxing and in one cell of its face, in La, O at 0.4 Å, Te at 1.3 Å, O at 2.3 Å", "ZnSe ends, before relaxing and in one cell of its face, in ZnSe, ZnSe at 2.0 Å"], "other_endings": [], "bonding": "shortest distance across 3.14 Å (Se–La, the film's atom first); contacts within 1.17 times their covalent radii and 0.7 Å of both atoms' shortest: Se–La 3.5 per nm² at 3.14–3.64 Å", "structure": {"cell_A": [[2.056, 6.851, 0.0], [-14.396, 6.851, 0.0], [0.0, 0.0, 53.76]], "symbols": "La O Te O La La O Te O La La O Te O La La O Te O La La O Te O La La O Te O La La O Te O La La O Te O La La O Te O La La O Te O La La O Te O La La O Te O La La O Te O La La O Te O La La O Te O La La O Te O La La O Te O La La O Te O La La O Te O La La O Te O La Zn Se Zn Se Zn Se Zn Se Zn Se Zn Se Zn Se Zn Se Zn Se Zn Se Zn Se Zn Se Zn Se Zn Se Zn Se Zn Se Zn Se Zn Se Zn Se Zn Se Zn Se Zn Se Zn Se Zn Se Zn Se Zn Se Zn Se Zn Se Zn Se Zn Se Zn Se Zn Se Zn Se Zn Se Zn Se Zn Se Zn Se Zn Se Zn Se Zn Se Zn Se Zn Se Zn Se Zn Se Zn Se Zn Se Zn Se Zn Se Zn Se Zn Se", "substrate_atoms": 100, "positions_from_the_learned_potential_A": [[-10.28, 7.26, 7.39], [-8.23, 8.26, 7.53], [-10.28, 11.66, 8.45], [-10.28, 7.98, 9.49], [-8.23, 9.15, 9.74], [-10.28, 6.24, 11.12], [-8.23, 7.43, 11.43], [-10.28, 10.55, 12.4], [-10.28, 6.82, 13.38], [-8.23, 7.96, 13.74], [-10.28, 5.06, 14.98], [-12.34, 6.2, 15.34], [-10.28, 9.32, 16.32], [-10.28, 5.59, 17.3], [-12.34, 6.73, 17.66], [-8.23, 10.68, 18.91], [-10.28, 11.82, 19.26], [-10.28, 8.09, 20.25], [-8.22, 11.21, 21.2], [-10.28, 12.39, 21.52], [-8.22, 9.5, 22.94], [-10.27, 10.66, 23.11], [-10.28, 6.96, 24.08], [-8.22, 10.42, 25.13], [-10.28, 11.49, 25.25], [-6.17, 7.26, 7.39], [-4.11, 8.26, 7.53], [-8.23, 4.81, 8.45], [-6.17, 7.98, 9.49], [-4.11, 9.15, 9.74], [-6.17, 6.24, 11.12], [-4.11, 7.43, 11.43], [-6.17, 10.55, 12.4], [-6.17, 6.82, 13.38], [-4.11, 7.96, 13.74], [-6.17, 5.06, 14.98], [-8.23, 6.2, 15.34], [-6.17, 9.32, 16.32], [-6.17, 5.59, 17.3], [-8.23, 6.73, 17.66], [-6.17, 3.83, 18.91], [-8.23, 4.97, 19.26], [-6.17, 8.09, 20.25], [-6.16, 4.34, 21.21], [-8.22, 5.53, 21.54], [-4.12, 9.49, 22.95], [-6.17, 10.65, 23.15], [-6.19, 6.92, 24.13], [-6.18, 3.52, 25.14], [-8.24, 4.56, 25.31], [-0.0, 0.4, 7.39], [-12.34, 8.26, 7.53], [0.0, 4.81, 8.45], [0.0, 1.13, 9.49], [-12.34, 9.15, 9.74], [-12.34, 13.09, 11.12], [-12.34, 7.43, 11.43], [-0.0, 3.7, 12.4], [-12.34, 13.67, 13.38], [-12.34, 7.96, 13.74], [-12.34, 11.91, 14.98], [-0.0, 6.2, 15.34], [0.0, 2.47, 16.32], [-12.34, 12.44, 17.3], [0.0, 6.73, 17.66], [-12.34, 10.68, 18.91], [-0.0, 4.97, 19.26], [0.0, 1.23, 20.25], [-12.34, 11.23, 21.2], [-0.0, 5.54, 21.54], [-12.33, 9.51, 22.94], [0.0, 3.82, 23.15], [-0.03, 0.17, 24.19], [-12.31, 10.44, 25.08], [0.01, 4.58, 25.3], [-2.06, 7.26, 7.39], [-2.06, 1.4, 7.53], [-4.11, 4.81, 8.45], [-2.06, 7.98, 9.49], [-2.06, 2.3, 9.74], [-2.06, 6.24, 11.12], [-0.0, 7.43, 11.43], [-4.11, 3.7, 12.4], [-2.06, 6.82, 13.38], [-2.06, 1.11, 13.74], [-2.06, 5.06, 14.98], [-4.11, 6.2, 15.34], [-4.11, 2.47, 16.32], [-2.06, 5.59, 17.3], [-4.11, 6.73, 17.66], [-2.06, 3.83, 18.91], [-4.11, 4.97, 19.26], [-2.06, 8.09, 20.25], [-2.06, 4.36, 21.21], [-4.12, 5.52, 21.56], [-2.06, 2.65, 22.95], [-4.12, 3.8, 23.19], [-2.1, 6.97, 24.22], [-2.05, 3.56, 25.1], [-4.12, 4.46, 25.37], [-0.21, 5.02, 45.73], [-2.45, 5.41, 46.37], [-11.83, 9.4, 44.31], [0.24, 3.23, 44.21], [-0.1, 4.63, 42.21], [1.27, 6.68, 42.25], [-11.83, 9.41, 40.25], [0.24, 3.24, 40.25], [-0.11, 4.62, 38.25], [1.27, 6.67, 38.25], [-11.83, 9.41, 36.26], [0.24, 3.24, 36.26], [-0.11, 4.62, 34.27], [1.27, 6.67, 34.27], [-11.84, 9.42, 32.33], [0.23, 3.25, 32.24], [-0.15, 4.63, 30.27], [1.22, 6.68, 30.27], [-11.96, 9.71, 28.79], [0.19, 3.29, 28.22], [-3.91, 3.65, 45.73], [-6.15, 4.04, 46.37], [-1.14, 1.17, 44.31], [-3.46, 1.86, 44.21], [-3.81, 3.26, 42.21], [-2.43, 5.31, 42.25], [-1.14, 1.19, 40.25], [-3.46, 1.87, 40.25], [-3.81, 3.25, 38.25], [-2.43, 5.3, 38.25], [-1.14, 1.19, 36.26], [-3.46, 1.87, 36.26], [-3.81, 3.25, 34.27], [-2.43, 5.3, 34.27], [-1.16, 1.2, 32.32], [-3.47, 1.9, 32.23], [-3.81, 3.25, 30.2], [-2.46, 5.33, 30.24], [-1.33, 1.52, 28.68], [-3.54, 2.04, 28.07], [-5.56, 9.13, 45.73], [-7.8, 9.52, 46.37], [-2.79, 6.66, 44.31], [-5.11, 7.34, 44.21], [-5.45, 8.74, 42.21], [-6.13, 3.94, 42.25], [-2.78, 6.67, 40.25], [-5.1, 7.35, 40.25], [-5.45, 8.73, 38.25], [-6.13, 3.92, 38.25], [-2.78, 6.67, 36.26], [-5.1, 7.35, 36.26], [-5.45, 8.73, 34.27], [-6.13, 3.92, 34.27], [-2.77, 6.68, 32.31], [-5.1, 7.36, 32.24], [-5.42, 8.66, 30.19], [-6.14, 3.91, 30.29], [-2.91, 7.11, 28.7], [-5.16, 7.48, 28.05], [-9.26, 7.76, 45.73], [-11.5, 8.15, 46.37], [-6.49, 5.29, 44.31], [-8.81, 5.97, 44.21], [-9.15, 7.37, 42.21], [-7.78, 9.42, 42.25], [-6.48, 5.3, 40.25], [-8.8, 5.98, 40.25], [-9.16, 7.36, 38.25], [-7.78, 9.41, 38.25], [-6.48, 5.3, 36.26], [-8.8, 5.98, 36.26], [-9.16, 7.36, 34.27], [-7.78, 9.41, 34.27], [-6.46, 5.3, 32.31], [-8.8, 5.96, 32.25], [-9.15, 7.33, 30.27], [-7.74, 9.34, 30.32], [-6.55, 5.71, 28.8], [-8.84, 6.06, 28.16], [-12.96, 6.39, 45.73], [1.25, 6.78, 46.37], [-8.13, 10.77, 44.31], [-10.45, 11.46, 44.21], [-10.8, 12.85, 42.21], [-11.48, 8.05, 42.25], [-8.13, 10.78, 40.25], [-10.45, 11.46, 40.25], [-10.8, 12.84, 38.25], [-11.48, 8.04, 38.25], [-8.13, 10.78, 36.26], [-10.45, 11.46, 36.26], [-10.8, 12.84, 34.27], [-11.48, 8.04, 34.27], [-8.12, 10.78, 32.32], [-10.45, 11.45, 32.27], [-10.86, 12.87, 30.36], [-11.47, 8.0, 30.33], [-8.19, 11.11, 28.83], [-10.49, 11.52, 28.34]], "relaxed_positions_A": [[-10.28, 7.26, 7.39], [-8.23, 8.26, 7.53], [-10.28, 11.66, 8.45], [-10.28, 7.98, 9.49], [-8.23, 9.15, 9.74], [-10.28, 6.24, 11.12], [-8.23, 7.43, 11.43], [-10.28, 10.55, 12.4], [-10.28, 6.82, 13.38], [-8.23, 7.96, 13.74], [-10.28, 5.06, 14.98], [-12.34, 6.2, 15.34], [-10.28, 9.32, 16.32], [-10.28, 5.59, 17.3], [-12.34, 6.73, 17.66], [-8.23, 10.68, 18.91], [-10.28, 11.82, 19.26], [-10.28, 8.09, 20.25], [-8.22, 11.2, 21.22], [-10.27, 12.39, 21.52], [-8.23, 9.48, 22.94], [-10.27, 10.64, 23.13], [-10.28, 6.97, 24.11], [-8.23, 10.41, 25.2], [-10.28, 11.48, 25.23], [-6.17, 7.26, 7.39], [-4.11, 8.26, 7.53], [-8.23, 4.81, 8.45], [-6.17, 7.98, 9.49], [-4.11, 9.15, 9.74], [-6.17, 6.24, 11.12], [-4.11, 7.43, 11.43], [-6.17, 10.55, 12.4], [-6.17, 6.82, 13.38], [-4.11, 7.96, 13.74], [-6.17, 5.06, 14.98], [-8.23, 6.2, 15.34], [-6.17, 9.32, 16.32], [-6.17, 5.59, 17.3], [-8.23, 6.73, 17.66], [-6.17, 3.83, 18.91], [-8.23, 4.97, 19.26], [-6.17, 8.09, 20.25], [-6.16, 4.34, 21.23], [-8.22, 5.53, 21.54], [-4.12, 9.48, 22.96], [-6.17, 10.63, 23.17], [-6.17, 6.92, 24.15], [-6.19, 3.52, 25.2], [-8.23, 4.56, 25.29], [-0.0, 0.4, 7.39], [-12.34, 8.26, 7.53], [0.0, 4.81, 8.45], [0.0, 1.13, 9.49], [-12.34, 9.15, 9.74], [-12.34, 13.09, 11.12], [-12.34, 7.43, 11.43], [0.0, 3.7, 12.4], [-12.34, 13.67, 13.38], [-12.34, 7.96, 13.74], [-12.34, 11.91, 14.98], [0.0, 6.2, 15.34], [0.0, 2.47, 16.32], [-12.34, 12.44, 17.3], [0.0, 6.73, 17.66], [-12.34, 10.68, 18.91], [0.0, 4.97, 19.26], [0.0, 1.23, 20.25], [-12.34, 11.22, 21.23], [-0.0, 5.54, 21.54], [-12.33, 9.49, 22.94], [0.0, 3.81, 23.16], [-0.03, 0.18, 24.27], [-12.31, 10.41, 25.13], [0.01, 4.56, 25.29], [-2.06, 7.26, 7.39], [-2.06, 1.4, 7.53], [-4.11, 4.81, 8.45], [-2.06, 7.98, 9.49], [-2.06, 2.3, 9.74], [-2.06, 6.24, 11.12], [-0.0, 7.43, 11.43], [-4.11, 3.7, 12.4], [-2.06, 6.82, 13.38], [-2.06, 1.11, 13.74], [-2.06, 5.06, 14.98], [-4.11, 6.2, 15.34], [-4.11, 2.47, 16.32], [-2.06, 5.59, 17.3], [-4.11, 6.73, 17.66], [-2.06, 3.83, 18.91], [-4.11, 4.97, 19.26], [-2.06, 8.09, 20.25], [-2.06, 4.36, 21.24], [-4.13, 5.52, 21.56], [-2.05, 2.64, 22.95], [-4.12, 3.79, 23.21], [-2.1, 6.98, 24.32], [-2.04, 3.53, 25.14], [-4.11, 4.46, 25.35], [-0.22, 5.02, 45.71], [-2.47, 5.41, 46.36], [-11.85, 9.4, 44.29], [0.23, 3.23, 44.19], [-0.12, 4.63, 42.2], [1.26, 6.68, 42.24], [-11.84, 9.41, 40.23], [0.23, 3.24, 40.23], [-0.12, 4.62, 38.24], [1.26, 6.67, 38.24], [-11.84, 9.41, 36.25], [0.23, 3.24, 36.25], [-0.12, 4.62, 34.25], [1.26, 6.67, 34.25], [-11.86, 9.43, 32.29], [0.21, 3.26, 32.25], [-0.17, 4.63, 30.23], [1.21, 6.69, 30.27], [-11.94, 9.68, 28.72], [0.21, 3.3, 28.24], [-3.92, 3.65, 45.71], [-6.17, 4.04, 46.36], [-1.16, 1.18, 44.29], [-3.48, 1.86, 44.19], [-3.82, 3.26, 42.2], [-2.45, 5.31, 42.24], [-1.15, 1.19, 40.23], [-3.47, 1.87, 40.23], [-3.82, 3.25, 38.24], [-2.44, 5.3, 38.24], [-1.15, 1.19, 36.25], [-3.47, 1.87, 36.25], [-3.82, 3.25, 34.25], [-2.44, 5.3, 34.25], [-1.17, 1.21, 32.28], [-3.49, 1.91, 32.22], [-3.79, 3.25, 30.14], [-2.47, 5.37, 30.2], [-1.3, 1.5, 28.59], [-3.52, 2.07, 28.04], [-5.57, 9.13, 45.71], [-7.81, 9.52, 46.36], [-2.8, 6.66, 44.29], [-5.12, 7.34, 44.19], [-5.47, 8.74, 42.2], [-6.15, 3.94, 42.24], [-2.8, 6.67, 40.23], [-5.12, 7.35, 40.23], [-5.47, 8.73, 38.24], [-6.15, 3.93, 38.24], [-2.8, 6.67, 36.25], [-5.12, 7.35, 36.25], [-5.47, 8.73, 34.25], [-6.15, 3.93, 34.25], [-2.78, 6.68, 32.26], [-5.11, 7.36, 32.24], [-5.4, 8.64, 30.13], [-6.13, 3.91, 30.28], [-2.9, 7.11, 28.54], [-5.18, 7.48, 28.0], [-9.27, 7.76, 45.71], [-11.52, 8.15, 46.36], [-6.5, 5.29, 44.29], [-8.82, 5.97, 44.19], [-9.17, 7.37, 42.2], [-7.79, 9.42, 42.24], [-6.5, 5.3, 40.23], [-8.82, 5.98, 40.23], [-9.17, 7.36, 38.24], [-7.79, 9.41, 38.24], [-6.5, 5.3, 36.25], [-8.82, 5.98, 36.25], [-9.17, 7.36, 34.25], [-7.79, 9.41, 34.25], [-6.47, 5.3, 32.27], [-8.81, 5.97, 32.26], [-9.15, 7.32, 30.24], [-7.74, 9.34, 30.31], [-6.56, 5.71, 28.76], [-8.86, 6.07, 28.17], [-12.97, 6.39, 45.71], [1.23, 6.78, 46.36], [-8.15, 10.77, 44.29], [-10.47, 11.46, 44.19], [-10.81, 12.85, 42.2], [-11.49, 8.05, 42.24], [-8.14, 10.78, 40.23], [-10.46, 11.46, 40.23], [-10.82, 12.84, 38.24], [-11.49, 8.04, 38.24], [-8.14, 10.78, 36.25], [-10.46, 11.46, 36.25], [-10.82, 12.84, 34.25], [-11.49, 8.04, 34.25], [-8.12, 10.78, 32.27], [-10.46, 11.46, 32.28], [-10.87, 12.87, 30.33], [-11.48, 8.0, 30.33], [-8.19, 11.08, 28.76], [-10.49, 11.52, 28.36]], "largest_force_eV_per_A": 0.047}, "notes_on_the_results": {"warnings": ["In r²SCAN's narrower gaps the two crystals' bands overlap, so charge that passes between them may make the offsets too small."]}, "run_times": ["structure search with the learned potential PET-MAD and D3 (200 atoms): 274 s on 16 vCPUs (AMD EPYC).", "r²SCAN+rVV10 potentials and edges of a bulk crystal in our DFT code, 2 runs (2 to 5 atoms): 5 to 6 s each on 16 vCPUs (AMD EPYC, Intel Xeon).", "HSE06 band edges of a bulk crystal in our DFT code, 2 runs (2 to 5 atoms): 6 to 17 s each on 16 vCPUs (AMD EPYC, Intel Xeon).", "r²SCAN+rVV10 relaxation of a slab in our DFT code, 3 runs (100 to 200 atoms): 63 to 1,372 s each on 16 vCPUs (AMD EPYC).", "r²SCAN+rVV10 single point of a slab in our DFT code, 3 runs (100 to 200 atoms): 127 to 865 s each on 16 vCPUs (AMD EPYC)."]}